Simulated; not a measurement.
{"formula": "CaNiAsN", "space_group": "P4/nmm", "property": "magnetic ground state among collinear orders", "method": {"name": "r²SCAN", "program": "dft", "known_error": "On metals of V to Ni other than oxides and halides in our tests, it told rightly whether a magnet has a net moment or is an antiferromagnet in 82 of 96, made strong magnets' net moments 14% too large on average, and gave moments to 13 of 22 that have no magnetic order. Its competing phases and elements may have used any of our builds. Put on one zero, their energies agreed within 0.13 meV per atom in nine of ten, but about one magnetic run in fifty ended in another state."}, "notes": ["The moments are spins alone, and a site's is that within a sphere whose radius is about 0.4 of its atom's shortest bond.", "Plain r²SCAN's moments in the antiferromagnetic metals that we tested were about right where the measured ones are large, but 1 to 2 μB too high where those are about 2 μB or less. Plain r²SCAN also gives moments, small or large, to many metals that have no magnetic order."], "caution": "Some of these results are doubtful; see the notes after them.", "structure": {"origin_choice": 2, "cell": {"a": 3.684, "c": 8.697}, "sites": [["Ca", "2c", 0.25, 0.25, 0.363], ["Ni", "2a", 0.75, 0.25, 0], ["As", "2c", 0.25, 0.25, 0.8392], ["N", "2c", 0.25, 0.25, 0.6317]], "relaxed_in": "r²SCAN", "starting_structure": "a guess, made by putting other elements into another crystal's structure, and relaxing or resizing it with learned potentials"}, "values": {"magnetic_order": "antiferromagnetic", "kind_of_order_is_decided_in_this_method": false, "net_moment_μB_per_formula_unit": 0.0, "site_moments_μB": {"Ni": [0.31, -0.31]}, "list_of_orders": [{"order": "the ground state's order (spins opposed in all of the Ni–Ni pairs at 8.68 Å)", "energy_meV_per_magnetic_atom": -3.2}, {"order": "parallel spins", "energy_meV_per_magnetic_atom": 0}, {"order": "no moments", "energy_meV_per_magnetic_atom": 5.2}]}, "ground_state": {"method": "r²SCAN", "program": "dft", "energy_above_hull_meV_per_atom": 0}, "notes_on_the_results": {"notes": ["By their coarse meshes of k-points, the list's energies can be several meV off.", "The magnetic order is undecided, since the lowest states are too close to rank with confidence. One of them has a net moment of 0.3 μB per formula unit, and the values are for another. Spins are parallel out to 8.24 Å, and opposed in all of the Ni–Ni pairs at 8.70 Å and in all at 9.08 Å. The spins form alternating (001) layers, 8.7 Å apart. DFT often gives a metal weak moments that the real one lacks, so this one's may not be real.", "This is the lowest state found from nine collinear starts. The list's distances and energies, per Ni, are from rougher runs with fewer k-points, on the structure relaxed from parallel spins. With the two compared states relaxed and with the full k-points, this state lies 2.1 meV per Ni below parallel spins.", "Without a U, r²SCAN may turn an insulating nitride with moments into a metal: in our tests HSE06 opened a gap of over 0.3 eV in 12 of 40 such metals."]}}